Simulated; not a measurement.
{"series": "Defects on a site of Si in 4H-SiC, at the charge 0", "what_changes": "the guest", "about": "These values are gathered from the members' own records, and the series may have further members that aren't given here. A pair of members is compared in the methods that have both. The methods disagree on it if two put it in opposite orders, each by more than any stated margin, and it's otherwise too close to tell if one is within that margin. Signs are counted likewise. A percentage is null where the mean size is within the margin. Agreement between methods doesn't show that they're right.", "quantities": [{"quantity": "the relaxation volume, in Å³", "methods_and_checks": ["Plane-wave PAW DFT, from supercells' stresses, with each method on its own lattice. Against measurements, and as a share of their mean size, HSE06 missed the volumes of 12 dopants in Si, Ge, GaAs and diamond by 20% on average, the pressure shifts of 16 levels in Si, Ge, GaAs and InP by 19%, and the traceless dipoles of 6 defects in Si and diamond by 26%, with every clear sign right. Most of those levels' shifts are largely the band's own. No other host was checked, and so no oxide or nitride."], "members": [{"member": "Ag on a site of Si", "HSE06": 8.7, "DD-r²SCAN": 8.9, "r²SCAN": 8.8}, {"member": "Al on a site of Si", "HSE06": 3.6, "DD-r²SCAN": 3.6, "r²SCAN": 3.5}, {"member": "Au on a site of Si", "HSE06": 8.8, "DD-r²SCAN": 9.0, "r²SCAN": 9.0}, {"member": "B on a site of Si", "HSE06": -4.2, "DD-r²SCAN": -3.9, "HSEsol": -4.6}, {"member": "Be on a site of Si", "HSE06": -0.4, "DD-r²SCAN": 0.0, "r²SCAN": -0.9}, {"member": "C on a site of Si", "HSE06": -10.1, "DD-r²SCAN": -9.8, "r²SCAN": -9.7}, {"member": "Ca on a site of Si", "HSE06": 13.4, "DD-r²SCAN": 13.5, "r²SCAN": 13.4}, {"member": "Cd on a site of Si", "HSE06": 10.2, "DD-r²SCAN": 10.3, "r²SCAN": 10.3}, {"member": "Co on a site of Si", "HSE06": 1.5, "DD-r²SCAN": 1.6, "HSEsol": 0.9}, {"member": "Cr on a site of Si", "HSE06": 2.9, "DD-r²SCAN": 3.0, "r²SCAN": 3.0}, {"member": "Cu on a site of Si", "HSE06": 3.4, "DD-r²SCAN": 3.3, "r²SCAN": 3.1}, {"member": "Fe on a site of Si", "HSE06": 3.3, "DD-r²SCAN": 3.4, "r²SCAN": 2.8}, {"member": "Ga on a site of Si", "HSE06": 4.4, "DD-r²SCAN": 4.3, "r²SCAN": 4.2}, {"member": "Ge on a site of Si", "HSE06": 3.0, "DD-r²SCAN": 2.9, "r²SCAN": 3.0}, {"member": "Hf on a site of Si", "HSE06": 10.1, "DD-r²SCAN": 10.1, "r²SCAN": 10.0}, {"member": "Hg on a site of Si", "HSE06": 10.8, "DD-r²SCAN": 11.0, "r²SCAN": 11.0}, {"member": "In on a site of Si", "HSE06": 10.2, "DD-r²SCAN": 10.3, "r²SCAN": 10.4}, {"member": "Ir on a site of Si", "HSE06": 5.9, "DD-r²SCAN": 6.1, "r²SCAN": 6.1}, {"member": "Mg on a site of Si", "HSE06": 7.5, "DD-r²SCAN": 7.5, "r²SCAN": 7.4}, {"member": "Mn on a site of Si", "HSE06": 3.2, "DD-r²SCAN": 3.3, "r²SCAN": 2.7}, {"member": "Mo on a site of Si", "HSE06": 7.3, "DD-r²SCAN": 7.6, "r²SCAN": 7.6}, {"member": "Nb on a site of Si", "HSE06": 8.4, "DD-r²SCAN": 8.6, "r²SCAN": 8.6}, {"member": "Ni on a site of Si", "HSE06": 1.9, "DD-r²SCAN": 1.9, "r²SCAN": 1.7}, {"member": "Os on a site of Si", "HSE06": 6.1, "DD-r²SCAN": 6.2, "r²SCAN": 6.2}, {"member": "Pd on a site of Si", "HSE06": 6.2, "DD-r²SCAN": 6.4, "r²SCAN": 6.5}, {"member": "Pt on a site of Si", "HSE06": 6.7, "DD-r²SCAN": 6.9, "r²SCAN": 7.0}, {"member": "Re on a site of Si", "HSE06": 6.6, "DD-r²SCAN": 6.8, "r²SCAN": 6.7}, {"member": "Rh on a site of Si", "HSE06": 5.0, "DD-r²SCAN": 5.2, "r²SCAN": 5.3}, {"member": "Ru on a site of Si", "HSE06": 5.0, "DD-r²SCAN": 5.2, "r²SCAN": 5.2}, {"member": "S on a site of Si", "HSE06": 3.7, "DD-r²SCAN": 3.9, "r²SCAN": 4.0}, {"member": "Sc on a site of Si", "HSE06": 9.2, "DD-r²SCAN": 9.2, "r²SCAN": 9.3}, {"member": "Ta on a site of Si", "HSE06": 8.4, "DD-r²SCAN": 8.5, "r²SCAN": 8.4}, {"member": "Tc on a site of Si", "HSE06": 6.1, "DD-r²SCAN": 6.2, "r²SCAN": 6.3}, {"member": "Ti on a site of Si", "HSE06": 5.1, "DD-r²SCAN": 5.2, "r²SCAN": 5.2}, {"member": "W on a site of Si", "HSE06": 7.8, "DD-r²SCAN": 7.9, "r²SCAN": 7.9}, {"member": "Y on a site of Si", "HSE06": 13.9, "DD-r²SCAN": 14.1, "r²SCAN": 14.1}, {"member": "Zn on a site of Si", "HSE06": 5.1, "DD-r²SCAN": 5.0, "r²SCAN": 4.7}, {"member": "Zr on a site of Si", "HSE06": 10.6, "DD-r²SCAN": 10.7, "r²SCAN": 10.8}, {"member": "a vacancy of Si", "HSE06": 3.6, "DD-r²SCAN": 3.6, "r²SCAN": 3.3}, {"member": "vanadium on a site of Si", "HSE06": 3.7, "DD-r²SCAN": 3.8, "r²SCAN": 3.8}], "agreement": {"margin": 0.7, "all methods": {"on_each_member's_sign": {"agree": 39, "disagree": 0, "too_close_to_tell": 1}, "on_each_pair's_order": {"agree": 685, "disagree": 0, "too_close_to_tell": 95}}, "DD-r²SCAN against HSE06": {"on_each_member's_sign": {"agree": 39, "disagree": 0, "too_close_to_tell": 1}, "on_each_pair's_order": {"agree": 687, "disagree": 0, "too_close_to_tell": 93}, "mean_difference": 0.118, "mean_absolute_difference_as_percent_of_the_mean_size": 2.1, "mean_absolute_difference_in_changes_between_members_as_percent_of_their_mean_size": 2.7}, "r²SCAN against HSE06": {"on_each_member's_sign": {"agree": 37, "disagree": 0, "too_close_to_tell": 1}, "on_each_pair's_order": {"agree": 611, "disagree": 0, "too_close_to_tell": 92}, "mean_difference": 0.0368, "mean_absolute_difference_as_percent_of_the_mean_size": 3.1, "mean_absolute_difference_in_changes_between_members_as_percent_of_their_mean_size": 6.1}, "HSEsol against HSE06": {"on_each_member's_sign": {"agree": 2, "disagree": 0}, "on_each_pair's_order": {"agree": 1, "disagree": 0}, "mean_difference": -0.5, "mean_absolute_difference_as_percent_of_the_mean_size": 17.5, "mean_absolute_difference_in_changes_between_members_as_percent_of_their_mean_size": 3.5}}}]}